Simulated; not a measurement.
{"subject": "The ideal tensile strength of the Σ3 (111)[1-10] symmetric tilt boundary of Ir (fcc)", "series": ["Tensile strength of grain boundaries in Ir (fcc): symmetric tilt about [1-10]", "Tensile strength of grain boundaries in Ir (fcc): symmetric tilt about [11-2]", "Tensile strength of grain boundaries in Ir (fcc): twist on (111)", "Tensile strength of grain boundaries in Ir (fcc): the misorientation of the (111) twin, on other planes through [1-10]", "Tensile strength of the Σ3 (111)[1-10] symmetric tilt boundary in fcc crystals"], "method": "Plane-wave PAW DFT in VASP 6.6.1 (our patched build, which its runs name), at 0 K, without vibrations or spin–orbit coupling. A periodic bicrystal is stretched along its boundaries' normal, with its width held at the bulk's and no shear strain, and its atoms are relaxed at each step. The strength is the highest normal stress on that path. r²SCAN, PBEsol and RPBE each have a path of their own, on their own lattice and with their own random shaking. The cell is too small for a crack or a dislocation to start locally, so this is an ideal strength, far above a real one. The cell has 12 sites, is 2.7 Å across at its narrowest, and has two equivalent boundaries about 13 Å apart. Their starting form was proposed by a search on potentials, relaxed by DFT in our DFT code, and scaled to VASP's lattice. Strains count from that clean cell's height. The steps are of 3% strain, until the stress has fallen by a fifth, or for three steps after its highest. Two more, of 1.5% and 0.75%, then start from the highest point so far. Each step's start is shaken by 0.02 Å, and relaxed without symmetry, by an optimiser of ours, to 0.008 eV/Å, or until its stress is 30% under the highest. So a stress that is marked as not fully relaxed shows only where we stopped, and might have fallen to nothing. No test for saddles follows, and the highest point usually lies slightly past an instability. The perfect crystal is stretched along the same direction, but unshaken and in its smallest cell, so no slip or longer wave can lower its strength. The datasets are Ir, the cutoff is 450 eV, and the Gaussian smearing is 0.15 eV. The bicrystal's mesh is 12×12×1. Stresses are corrected for the basis's own (Pulay) stress, which was found from the bulk's energies, and is +0.1 GPa in r²SCAN. The k-points that are listed for the lattice's runs are counted before the crystal's symmetry reduced them. The paths have no spin. r²SCAN's highest point is also solved from a start with parallel moments on its transition metals, though a rough first run in PBEsol can remove weak ones.", "known_errors": "In our tests, other shaking and a finer k-mesh changed 15 strengths of six boundaries by a median 2%, but one by over 10% (Cu with Bi), and moved Cu's stresses before the peak by up to 9% of its strength, and Al's by about 5%. Merely rerunning an Ir boundary that rearranges changed its strength by up to 12%. Doubling the cell's narrow side lowered the strength of Mo's Σ5 (310) by 11%, and made the Σ3 (111) of Mo and W give way sooner too, but didn't change that of NiAl's Σ5 (310). A second code, our DFT code, with the unstretched cell's height and shear relaxed, gave seven r²SCAN strengths from 5% lower to 0.5% higher. ", "lab_check": "Ideal strengths of grain boundaries have no lab check, as real ones fail from flaws at far lower stresses.", "the_perfect_crystal": {"strain_percent_and_stress_GPa": {"r²SCAN": [[0.0, 0.1], [3.0, 19.2], [6.0, 33.4], [9.0, 43.4], [12.0, 49.8], [15.0, 53.0], [18.0, 53.6], [18.75, 53.5], [19.5, 53.3], [21.0, 52.6], [24.0, 50.2], [27.0, 47.1]], "PBEsol": [[0.0, 0.3], [3.0, 20.0], [6.0, 34.6], [9.0, 45.0], [12.0, 51.8], [15.0, 55.3], [18.0, 56.1], [18.75, 56.1], [19.5, 55.9], [21.0, 55.2], [24.0, 53.0], [27.0, 49.8]], "RPBE": [[0.0, 0.2], [3.0, 17.1], [6.0, 29.6], [9.0, 38.3], [12.0, 43.8], [15.0, 46.6], [18.0, 47.1], [18.75, 46.9], [19.5, 46.7], [21.0, 46.0], [24.0, 43.9], [27.0, 41.0]]}, "strength_GPa": {"r²SCAN": 53.6, "PBEsol": 56.1, "RPBE": 47.1}, "r²SCAN_at_the_highest_stress": {"mean_sideways_stress_GPa": 19.4, "shear_stress_on_the_plane_GPa": 0.0}}, "the_boundary": {"strain_percent_and_stress_GPa": {"r²SCAN": [[0.0, 0.2], [3.0, 18.8], [6.0, 32.4], [9.0, 42.0], [12.0, 47.9], [12.75, 33.3, "not fully relaxed"], [13.5, 24.8, "not fully relaxed"], [15.0, 27.5, "not fully relaxed"]], "PBEsol": [[0.0, 0.3], [3.0, 19.6], [6.0, 33.8], [9.0, 43.8], [12.0, 50.3], [12.75, 20.9, "not fully relaxed"], [13.5, 28.2, "not fully relaxed"], [15.0, 30.0, "not fully relaxed"]], "RPBE": [[0.0, 0.3], [3.0, 16.7], [6.0, 28.8], [9.0, 37.2], [12.0, 42.3], [12.75, 28.4, "not fully relaxed"], [13.5, 26.3, "not fully relaxed"], [15.0, 24.8, "not fully relaxed"]]}, "strength_GPa": {"r²SCAN": 47.9, "PBEsol": 50.3, "RPBE": 42.3}, "r²SCAN_at_the_highest_stress": {"mean_sideways_stress_GPa": 15.3, "shear_stress_on_the_plane_GPa": 0.0}, "r²SCAN_structures": {"most_stretched_bond": {"atoms": "Ir–Ir", "length_A": {"at_0_percent": 2.73, "at_the_highest_stress": 3.02}, "its_nearer_atom_from_a_boundary_A": 0.0}, "roomiest_hole": {"at_0_percent": {"radius_to_the_nearest_nucleus_A": 1.9, "that_atom's_first_distance_from_a_boundary_A": 4}, "at_the_highest_stress": {"radius_to_the_nearest_nucleus_A": 2.0, "that_atom's_first_distance_from_a_boundary_A": 0}, "at_15_percent_not_fully_relaxed": {"radius_to_the_nearest_nucleus_A": 2.3, "that_atom's_first_distance_from_a_boundary_A": 2}}, "largest_sideways_slip_between_neighbours_A": {"at_the_highest_stress": 0.0, "at_15_percent_not_fully_relaxed": 0.6}}}, "result": {"strength_GPa": {"r²SCAN": 47.9, "PBEsol": 50.3, "RPBE": 42.3}, "change_from_the_perfect_crystal_percent": {"r²SCAN": -10.7, "PBEsol": -10.4, "RPBE": -10.1}, "agreement": "The methods span 16% of the highest strength. In r²SCAN, PBEsol and RPBE it's weaker than the perfect crystal."}, "structure": {"about": "The bicrystal at its highest stress, relaxed in r²SCAN, in Cartesian Å. Its boundaries began near 0.5 and 0.0 of its height.", "cell": [[2.724, 0.0, 0.0], [1.362, 2.359, 0.0], [0.0, 0.0, 29.903]], "atoms": ["Ir 0.70 1.19 -0.02", "Ir 2.06 0.40 2.56", "Ir 2.05 1.97 4.99", "Ir 0.69 1.18 7.47", "Ir 2.05 0.39 9.96", "Ir 2.04 1.96 12.39", "Ir 0.67 1.17 14.97", "Ir 2.04 1.96 17.50", "Ir 2.05 0.39 19.95", "Ir 0.69 1.18 22.42", "Ir 2.05 1.97 24.91", "Ir 2.05 0.40 27.35"]}, "run_times": ["r²SCAN stresses of the perfect crystal, for its lattice, in VASP (1 atoms): 82 s on 16 vCPUs (Intel Xeon).", "PBEsol stresses of the perfect crystal, for its lattice, in VASP (1 atoms): 51 s on 16 vCPUs (AMD EPYC).", "RPBE stresses of the perfect crystal, for its lattice, in VASP (1 atoms): 42 s on 16 vCPUs (AMD EPYC).", "r²SCAN relaxation in VASP, 20 runs (1 to 12 atoms): 57 to 1,133 s each on 16 vCPUs (AMD EPYC, Intel Xeon).", "r²SCAN single point from other starting moments in VASP, 2 runs (1 to 12 atoms): 499 to 501 s each on 16 vCPUs (AMD EPYC, Intel Xeon).", "PBEsol relaxation in VASP, 20 runs (1 to 12 atoms): 29 to 866 s each on 16 vCPUs (AMD EPYC, Intel Xeon).", "RPBE relaxation in VASP, 20 runs (1 to 12 atoms): 28 to 971 s each on 16 vCPUs (AMD EPYC, Intel Xeon)."]}